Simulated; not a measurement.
{"formula": "Ti3SnO7", "space_group": "P2_1/m", "property": "orbital make-up of the electronic states", "method": {"name": "r²SCAN, with Löwdin's projections of the states", "program": "our DFT code", "known_error": "In our tests on 61 crystals, our DFT code and VASP agreed within 0.05 eV on a centre and 1 point on a share nine times in ten, but another choice of orbitals often changes a share by 10 to 60% of itself, and typically moves a centre by 0.1 eV, or by 0.3 for an early metal's d and 0.7 for a metal's p."}, "notes": ["Our DFT code projects the states on free atoms' orbitals, made orthogonal by Löwdin's method, and our own script averages over energy, so counts and shares are approximate.", "A shell's centre is the mean energy of the middle 80% of its filled states, over all its element's atoms, and its marks are the means around their 10% and 90% points. Its count includes its share of the bonds, so a formally empty shell has one too.", "What a shell has below the lowest energy that is counted, as in the 2s bands of N, O and F, is left out, so its count can be short.", "Energies are from the valence-band top, and states are counted down to −12 eV, or −17 for Sn 5s. A shell may have gaps between its marks, so its centre is a mean and needn't be a level. Weight in a distant band can pull a mark far out, and the centre too.", "The shares of the highest filled and the lowest empty state are means over any states that are degenerate with them. Those within 0.3 eV can differ, since a flatter band nearby can outweigh that state.", "The rest of the states lies in shells that aren't named, such as most elements' outer s, or in no orbital, as between the atoms. Most metals' empty p shells aren't projected on, so their neighbours' counts and shares take in part of that weight.", "These states are calculated without spin–orbit coupling, which would split Sn 5p.", "The remaining notes are on the crystal's structure and ground state.", "The gap in r²SCAN is typically 20 to 30% too narrow, by our tests."], "structure": {"cell": {"a": 6.561, "b": 3.779, "c": 10.748, "beta": 97.93}, "sites": [["Ti", "2e", 0.0489, 0.25, 0.3952], ["Ti", "2e", 0.1942, 0.25, 0.0649], ["Ti", "2e", 0.7498, 0.25, 0.156], ["Sn", "2e", 0.4994, 0.25, 0.6387], ["O", "2e", 0.0686, 0.25, 0.2169], ["O", "2e", 0.2397, 0.25, 0.8817], ["O", "2e", 0.3419, 0.25, 0.4505], ["O", "2e", 0.458, 0.25, 0.1235], ["O", "2e", 0.7481, 0.25, 0.3272], ["O", "2e", 0.8567, 0.25, 0.9806], ["O", "2e", 0.9689, 0.25, 0.5728]], "relaxed_in": "r²SCAN", "starting_structure": "a guess, made by putting other elements into another crystal's structure, and relaxing or resizing it with learned potentials"}, "values": {"filled_shells": {"Ti 3d": {"electrons_per_atom": 1.9, "centre_eV": -4.55, "lower_mark_eV": -5.9, "upper_mark_eV": -2.6}, "Sn 5s": {"electrons_per_atom": 1.7, "centre_eV": -3.77, "lower_mark_eV": -7.1, "upper_mark_eV": -0.2}, "Sn 5p": {"electrons_per_atom": 1.0, "centre_eV": -3.62, "lower_mark_eV": -5.6, "upper_mark_eV": -0.2}, "O 2p": {"electrons_per_atom": 4.9, "centre_eV": -3.74, "lower_mark_eV": -5.7, "upper_mark_eV": -2.0}}, "shares_within_0.3_eV_of_the_valence_band_top_percent": {"O 2p": 43, "Sn 5s": 36, "Sn 5p": 13, "Ti 3d": 5, "the rest": 2}, "shares_within_0.3_eV_of_the_conduction_band_bottom_percent": {"Ti 3d": 91, "O 2p": 7, "Sn 5p": 1, "the rest": 1}, "shares_of_the_highest_filled_state_percent": {"O 2p": 48, "Sn 5s": 36, "Sn 5p": 12, "Ti 3d": 3, "the rest": 1}, "shares_of_the_lowest_empty_state_percent": {"Ti 3d": 97, "O 2p": 2}}, "ground_state": {"method": "r²SCAN", "program": "our DFT code", "energy_above_hull_meV_per_atom": 36, "magnetic_order": "none"}, "run_times": {"this_property": ["Our DFT code, r²SCAN single point with density of states (22 atoms, 84 k-points, 810-point k-mesh for the density of states): 32 s on 16 vCPUs (AMD EPYC)."]}}